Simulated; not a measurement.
{"property": "wetting of a surface by a metal: the energies of its first pseudomorphic layers", "metal": "Ir", "substrate": "Ta(110)", "series": ["Whole layers on Ta(110), by the metal", "Whole layers of Ir, by the substrate"], "slab": "The slab was cut from the bulk crystal, and its lowest 2 atoms are held. Its cell has 8 atoms.", "method": "Plane-wave PAW DFT, with a dipole correction, a 17×15 k-mesh and 0.15 eV of Gaussian smearing, from which the energies are extrapolated to none. r²SCAN+rVV10 (cutoff 570 eV) chose the structures. PBEsol (420 eV), rev-vdW-DF2 (420 eV) and RPBE (420 eV) relaxed those again wherever they give a value, with no wider search. Each of these has its own lattice constant. In the DFT code each final energy had a search for lower electronic states with collinear spins, which doesn't try every magnetic order. There is no spin–orbit, zero-point or thermal term, and no vibrations were calculated. The free atom is in each method's lowest state, which needn't be the real atom's.", "search": "Each layer has one atom in the face's smallest cell. It was relaxed from each deep hollow of the best stack so far. Each method then relaxed the best again from a shifted start with no symmetry, while the other places may be saddles. The buried layer began as the first, with its atom and the substrate's top one swapped. The face's smallest cell allows nothing with a longer period, such as a slightly denser or looser layer, a dislocation, a ripple, or an alloy or antiferromagnetic order within a layer, any of which could lie lower. The clean face is unreconstructed too, which favours wetting where the real one reconstructs.", "definitions": "A layer's energy is the best stack's with it less the best without it, for each atom, over the unstrained bulk metal. If the first is negative, a whole layer is lower than large islands on this bare surface, so the metal wets it in equilibrium. If it's positive, this pseudomorphic layer alone doesn't wet.", "known_errors": "This method missed our own mark against measurements. In r²SCAN+rVV10 the first layer's sign gave the observed growth in 29 of 35 pairs, and wrongly said 'wets' in 1 and 'does not wet' in 5, while guessing that metals alone are wetted gets 29. Most of the latter misses are cobalt's. Real growth needn't be in equilibrium, and no nitride or carbide was among those pairs. On twelve of their own faces, metals' layers, which should be zero, were within 0.04 eV of it (about 1% of their cohesive energies). The smallest cell can hold a layer that isn't stable. Growing a stack layer by layer can miss a lower one. ", "layers'_energies_over_the_bulk_metal_eV": {"layer 1": {"r²SCAN+rVV10": -0.55, "PBEsol": -0.44, "rev-vdW-DF2": -0.5, "RPBE": -0.62}, "layer 2": {"r²SCAN+rVV10": 0.84, "PBEsol": 0.8, "rev-vdW-DF2": 0.76, "RPBE": 0.78}, "layer 3": {"r²SCAN+rVV10": 0.39, "PBEsol": 0.35, "rev-vdW-DF2": 0.32, "RPBE": 0.32}}, "agreement_on_the_sign": {"layer 1": "all 4 methods agree", "layer 2": "all 4 methods agree", "layer 3": "all 4 methods agree"}, "first_layer's_change_of_the_surface_energy_J_per_m2": {"r²SCAN+rVV10": -1.15, "PBEsol": -0.92, "rev-vdW-DF2": -1.05, "RPBE": -1.25}, "first_layer's_binding_against_free_atoms_eV": {"r²SCAN+rVV10": 8.13, "PBEsol": 8.81, "rev-vdW-DF2": 8.21, "RPBE": 7.15}, "first_layer_buried_under_the_substrate's_top_layer_over_lying_on_it_eV": {"r²SCAN+rVV10": 0.02, "PBEsol": 0.02, "rev-vdW-DF2": 0.05, "RPBE": 0.14}, "free_atom's_unpaired_electrons": {"r²SCAN+rVV10": 3.0, "PBEsol": 3.0, "rev-vdW-DF2": 3.0, "RPBE": 3.0}, "bulk_metal_cohesive_energy_eV": {"r²SCAN+rVV10": 7.58, "PBEsol": 8.38, "rev-vdW-DF2": 7.71, "RPBE": 6.53}, "in_r²SCAN+rVV10": {"surface_cell_ang": [[2.853, 0.0], [1.902, 2.69]], "bulk_metal": "fcc, with a = 3.834 Å", "principal_strains_of_the_layers_percent": {"against its own fcc (111)": [21.5, -0.8], "against bcc (110) at the same volume per atom": [8.3, 8.3]}, "clean_slab": {"work_function_eV": 4.94}, "with 1 layer": {"neighbours_beneath_from_the_first_layer_up": ["2 Ta at 2.57 Å, and straight above Ta at a depth of 4.29 Å"], "bader_charges_from_the_first_layer_up_e": [-0.67], "Hirshfeld_moments_from_the_first_layer_up_muB": [0.25], "top_layer's_d_band_centre_within_-10_to_8_eV_of_the_Fermi_level_eV": -1.9, "work_function_eV": 4.65, "atoms_ang": ["Ta 0.000 0.000 2.000", "Ta 0.951 1.345 4.329", "Ta 0.000 0.000 6.644", "Ta 0.951 1.345 8.975", "Ta 0.000 0.000 11.308", "Ta 0.951 1.345 13.639", "Ta 0.000 0.000 15.969", "Ta 0.951 1.345 18.288", "Ir 1.903 2.689 20.257"]}, "with 2 layers": {"neighbours_beneath_from_the_first_layer_up": ["2 Ta at 2.63 Å and 1 Ta at 3.00 Å", "1 Ir at 2.58 Å and 2 Ir at 2.67 Å"], "bader_charges_from_the_first_layer_up_e": [-0.5, -0.1], "Hirshfeld_moments_from_the_first_layer_up_muB": [0.17, 0.66], "top_layer's_d_band_centre_within_-10_to_8_eV_of_the_Fermi_level_eV": -1.88, "work_function_eV": 5.51, "atoms_ang": ["Ta 0.000 0.000 2.000", "Ta 0.951 1.345 4.329", "Ta -0.001 0.000 6.644", "Ta 0.951 1.343 8.974", "Ta 0.004 -0.005 11.308", "Ta 0.957 1.338 13.637", "Ta -0.016 0.008 15.962", "Ta 0.889 1.385 18.275", "Ir 1.725 2.811 20.326", "Ir 3.235 3.761 22.316"]}, "with 3 layers": {"neighbours_beneath_from_the_first_layer_up": ["1 Ta at 2.63 Å, 1 Ta at 2.64 Å and 1 Ta at 3.02 Å", "1 Ir at 2.61 Å and 2 Ir at 2.71 Å", "1 Ir at 2.58 Å and 2 Ir at 2.59 Å, and straight above Ir at a depth of 3.94 Å"], "top_layer's_other_places_over_this_one_eV": {"1 Ir at 2.61 Å and 2 Ir at 2.62 Å": 0.11}, "bader_charges_from_the_first_layer_up_e": [-0.58, 0.06, -0.07], "Hirshfeld_moments_from_the_first_layer_up_muB": [0.0, 0.0, 0.0], "top_layer's_d_band_centre_within_-10_to_8_eV_of_the_Fermi_level_eV": -1.92, "work_function_eV": 5.62, "atoms_ang": ["Ta 0.000 0.000 2.000", "Ta 0.951 1.345 4.329", "Ta -0.001 0.001 6.643", "Ta 0.949 1.346 8.974", "Ta 0.005 -0.003 11.311", "Ta 0.958 1.341 13.639", "Ta -0.007 0.005 15.969", "Ta 0.874 1.400 18.273", "Ir 1.733 2.810 20.326", "Ir 3.254 3.751 22.363", "Ir 3.727 5.434 24.269"]}, "with the buried layer": {"top_atoms_ang": ["Ta 0.953 1.341 13.638", "Ta 0.003 -0.004 15.932", "Ir 0.954 1.340 18.038", "Ta 1.904 2.685 20.072"]}}, "run_times": ["r²SCAN+rVV10 relaxation of a bulk metal in the DFT code, 2 runs (1 atoms): 12 s each on 8 vCPUs (AMD EPYC).", "r²SCAN+rVV10 relaxation of a clean slab (8 atoms): 150 s on 16 vCPUs (AMD EPYC).", "r²SCAN+rVV10 relaxation of whole layers, with the search for lower states, in the DFT code, 9 runs (9 to 11 atoms): 455 to 1,393 s each on 8 vCPUs (AMD EPYC).", "r²SCAN+rVV10 relaxation of whole layers from a shifted start, with no symmetry, in the DFT code, 4 runs (9 to 11 atoms): 74 to 271 s each on 8 vCPUs (AMD EPYC).", "PBEsol relaxation of a bulk metal in the DFT code, 2 runs (1 atoms): 8 s each on 8 vCPUs (AMD EPYC).", "PBEsol relaxation of a clean slab (8 atoms): 16 s on 16 vCPUs (AMD EPYC).", "PBEsol relaxation of whole layers, with the search for lower states, in the DFT code, 4 runs (9 to 11 atoms): 111 to 164 s each on 8 vCPUs (AMD EPYC).", "PBEsol relaxation of whole layers from a shifted start, with no symmetry, in the DFT code, 4 runs (9 to 11 atoms): 35 to 60 s each on 8 vCPUs (AMD EPYC).", "rev-vdW-DF2 relaxation of a bulk metal in the DFT code, 2 runs (1 atoms): 7 to 11 s each on 8 vCPUs (AMD EPYC).", "rev-vdW-DF2 relaxation of a clean slab (8 atoms): 24 s on 16 vCPUs (AMD EPYC).", "rev-vdW-DF2 relaxation of whole layers, with the search for lower states, in the DFT code, 4 runs (9 to 11 atoms): 124 to 211 s each on 8 vCPUs (AMD EPYC).", "rev-vdW-DF2 relaxation of whole layers from a shifted start, with no symmetry, in the DFT code, 4 runs (9 to 11 atoms): 39 to 73 s each on 8 vCPUs (AMD EPYC).", "RPBE relaxation of a bulk metal in the DFT code, 2 runs (1 atoms): 9 s each on 8 vCPUs (AMD EPYC).", "RPBE relaxation of a clean slab (8 atoms): 25 s on 16 vCPUs (AMD EPYC).", "RPBE relaxation of whole layers, with the search for lower states, in the DFT code, 4 runs (9 to 11 atoms): 133 to 252 s each on 8 vCPUs (AMD EPYC).", "RPBE relaxation of whole layers from a shifted start, with no symmetry, in the DFT code, 4 runs (9 to 11 atoms): 45 to 63 s each on 8 vCPUs (AMD EPYC).", "r²SCAN+rVV10 single point of a clean slab, with the search for lower states, in the DFT code (8 atoms): 246 s on 16 vCPUs (AMD EPYC).", "r²SCAN+rVV10 states of a free atom in the DFT code (1 atoms): 242 s on 8 vCPUs (AMD EPYC).", "PBEsol single point of a clean slab, with the search for lower states, in the DFT code (8 atoms): 59 s on 16 vCPUs (AMD EPYC).", "PBEsol states of a free atom in the DFT code (1 atoms): 30 s on 8 vCPUs (AMD EPYC).", "rev-vdW-DF2 single point of a clean slab, with the search for lower states, in the DFT code (8 atoms): 64 s on 16 vCPUs (AMD EPYC).", "rev-vdW-DF2 states of a free atom in the DFT code (1 atoms): 164 s on 8 vCPUs (AMD EPYC).", "RPBE single point of a clean slab, with the search for lower states, in the DFT code (8 atoms): 56 s on 16 vCPUs (AMD EPYC).", "RPBE states of a free atom in the DFT code (1 atoms): 49 s on 8 vCPUs (AMD EPYC)."]}